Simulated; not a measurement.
{"series": "Guests on Ge's site in Ge4Se3S (P-1)", "what_changes": "the guest", "about": "These values are gathered from the members' own records, and the series may have further members that aren't given here. A pair of members is compared in the methods that have both. The methods disagree on it if two put it in opposite orders, each by more than any stated margin, and it's otherwise too close to tell if one is within that margin. Signs are counted likewise. A percentage is null where the mean size is within the margin. Agreement between methods doesn't show that they're right.", "quantities": [{"quantity": "the donor level, at which it stops being positive, in eV below the conduction-band bottom", "methods_and_checks": ["Each member is one guest atom in a supercell at one k-point, corrected for the cell's size, and usually by a larger cell in r²SCAN, which in narrow gaps has four. With VASP its structures were searched for in PBEsol and relaxed in r²SCAN, with rVV10 where that is named. The hybrids HSE06 and DD-RSH-CAM, in our DFT code, start mainly from those and from each other's, and r²SCAN's levels are set against HSE06's band edges, so the three aren't independent. Spin–orbit coupling is left out. Where an element has several sites, members may be on different ones. A value that isn't settled is left out, and the members' own records have further doubts. On 104 measured levels r²SCAN was 14% of the gap off on average, which passed our mark. It missed on 3d metals on a site and in Ge. On 105 measured levels HSE06 was 13% of the gap off on average, which passed our mark. It missed on 3d metals on a site, on interstitials and in Ge. On 98 measured levels DD-RSH-CAM was 16% of the gap off on average, which passed our mark. It missed on 3d metals on a site, on interstitials, in Ge, on single acceptors, on interstitial hydrogen and on 3d metals. The tests of the method as it's run here weren't blind: the calculation, and our rules for which values count, were refined after results on those cases had been seen, though nothing was fitted to them. In earlier blind tests against measurement, all three passed our mark on hydrogen and missed it on single donors, and r²SCAN passed it on 3d metals and missed it on single acceptors. A level in the gap is never negative, so the tally of signs says nothing here."], "members": [{"member": "Li", "note": "None was found in each method."}, {"member": "Be", "note": "None was found in each method."}, {"member": "B", "note": "It is (+1/−1) in each method.", "r²SCAN+rVV10": 0.47, "HSE06": 0.4, "DD-RSH-CAM": 0.35}, {"member": "C", "r²SCAN+rVV10": 0.91, "HSE06": 0.79, "DD-RSH-CAM": 0.78}, {"member": "Na", "note": "None was found in each method."}, {"member": "Mg", "note": "None was found in each method."}, {"member": "Al", "r²SCAN+rVV10": 0.87, "HSE06": 0.77, "DD-RSH-CAM": 0.73}, {"member": "Si", "note": "None was found in each method."}, {"member": "P", "note": "It is (+1/−1) in each method.", "r²SCAN+rVV10": 0.6, "HSE06": 0.56, "DD-RSH-CAM": 0.51}, {"member": "K", "note": "None was found in each method."}, {"member": "Ca", "note": "None was found in each method."}, {"member": "Sc", "note": "A hydrogen-like model gives it in r²SCAN+rVV10. A spread carrier makes it less sure in DD-RSH-CAM.", "r²SCAN+rVV10": 0.01, "HSE06": 0.22, "DD-RSH-CAM": 0.19}, {"member": "Ti", "r²SCAN+rVV10": 0.79, "HSE06": 0.85, "DD-RSH-CAM": 0.87}, {"member": "V", "note": "None was found in HSE06 and DD-RSH-CAM. It has no larger supercell.", "r²SCAN+rVV10": 1.39}, {"member": "Cr", "note": "None was found in HSE06 and DD-RSH-CAM.", "r²SCAN+rVV10": 1.21}, {"member": "Mn", "note": "None is counted, though there may be one, in r²SCAN+rVV10. It isn't settled in HSE06 and DD-RSH-CAM."}, {"member": "Fe", "note": "None was found in r²SCAN+rVV10. None is counted, though there may be one, in HSE06 and DD-RSH-CAM."}, {"member": "Co", "note": "None was found in HSE06. None is counted, though there may be one, in r²SCAN+rVV10. It isn't settled in DD-RSH-CAM."}, {"member": "Ni", "note": "None was found in r²SCAN+rVV10 and HSE06. It isn't settled in DD-RSH-CAM."}, {"member": "Cu", "note": "None was found in r²SCAN+rVV10 and DD-RSH-CAM. None is counted, though there may be one, in HSE06."}, {"member": "Zn", "note": "None was found in each method."}, {"member": "Ga", "r²SCAN+rVV10": 1.16, "HSE06": 1.01, "DD-RSH-CAM": 1.03}, {"member": "As", "note": "It is (+1/−1) in each method.", "r²SCAN+rVV10": 0.58, "HSE06": 0.53, "DD-RSH-CAM": 0.49}, {"member": "Sr", "note": "None was found in each method."}, {"member": "Y", "note": "A hydrogen-like model gives it in each method.", "r²SCAN+rVV10": 0.01, "HSE06": 0.01, "DD-RSH-CAM": 0.01}, {"member": "Zr", "r²SCAN+rVV10": 0.34, "HSE06": 0.24, "DD-RSH-CAM": 0.23}, {"member": "Nb", "r²SCAN+rVV10": 0.91, "HSE06": 0.88, "DD-RSH-CAM": 0.84}, {"member": "Mo", "r²SCAN+rVV10": 0.77, "HSE06": 0.72, "DD-RSH-CAM": 0.62}, {"member": "Ru", "note": "None was found in each method."}, {"member": "Rh", "r²SCAN+rVV10": 1.09, "HSE06": 1.1, "DD-RSH-CAM": 1.16}, {"member": "Pd", "note": "None was found in r²SCAN+rVV10 and HSE06. It isn't settled in DD-RSH-CAM."}, {"member": "Ag", "note": "None is counted, though there may be one, in each method."}, {"member": "Cd", "note": "None is counted, though there may be one, in each method."}, {"member": "In", "note": "None is counted, though there may be one, in r²SCAN+rVV10.", "HSE06": 1.12, "DD-RSH-CAM": 1.04}, {"member": "Sn", "note": "None was found in each method."}, {"member": "Sb", "note": "It is (+1/−1) in each method.", "r²SCAN+rVV10": 0.35, "HSE06": 0.32, "DD-RSH-CAM": 0.29}, {"member": "Ba", "note": "None was found in each method."}, {"member": "La", "note": "A hydrogen-like model gives it in each method.", "r²SCAN+rVV10": 0.01, "HSE06": 0.01, "DD-RSH-CAM": 0.01}, {"member": "Gd", "note": "A hydrogen-like model gives it in each method. Its 4f electrons are held in the core.", "r²SCAN+rVV10": 0.01, "HSE06": 0.01, "DD-RSH-CAM": 0.01}, {"member": "Er", "note": "A hydrogen-like model gives it in each method. Its 4f electrons are held in the core.", "r²SCAN+rVV10": 0.01, "HSE06": 0.01, "DD-RSH-CAM": 0.01}, {"member": "Hf", "r²SCAN+rVV10": 0.47, "HSE06": 0.37, "DD-RSH-CAM": 0.32}, {"member": "Ta", "r²SCAN+rVV10": 0.8, "HSE06": 0.73, "DD-RSH-CAM": 0.69}, {"member": "W", "r²SCAN+rVV10": 0.85, "HSE06": 0.73, "DD-RSH-CAM": 0.68}, {"member": "Re", "r²SCAN+rVV10": 1.24, "HSE06": 1.2, "DD-RSH-CAM": 1.12}, {"member": "Ir", "r²SCAN+rVV10": 0.89, "HSE06": 0.78, "DD-RSH-CAM": 0.76}, {"member": "Pt", "r²SCAN+rVV10": 1.26, "HSE06": 1.36, "DD-RSH-CAM": 1.31}, {"member": "Au", "note": "None is counted, though there may be one, in each method."}, {"member": "Pb", "note": "None was found in each method."}, {"member": "Bi", "note": "It is (+1/−1) in each method.", "r²SCAN+rVV10": 0.31, "HSE06": 0.28, "DD-RSH-CAM": 0.26}], "agreement": {"margin": 0.05, "all methods": {"on_each_member's_sign": {"agree": 20, "disagree": 0, "too_close_to_tell": 5}, "on_each_pair's_order": {"agree": 257, "disagree": 5, "too_close_to_tell": 38}}, "HSE06 against r²SCAN+rVV10": {"on_each_member's_sign": {"agree": 19, "disagree": 0, "too_close_to_tell": 5}, "on_each_pair's_order": {"agree": 236, "disagree": 5, "too_close_to_tell": 35}, "mean_difference": -0.0346, "mean_absolute_difference_as_percent_of_the_mean_size": 10.8, "mean_absolute_difference_in_changes_between_members_as_percent_of_their_mean_size": 17.7}, "DD-RSH-CAM against r²SCAN+rVV10": {"on_each_member's_sign": {"agree": 19, "disagree": 0, "too_close_to_tell": 5}, "on_each_pair's_order": {"agree": 238, "disagree": 5, "too_close_to_tell": 33}, "mean_difference": -0.06, "mean_absolute_difference_as_percent_of_the_mean_size": 15.0, "mean_absolute_difference_in_changes_between_members_as_percent_of_their_mean_size": 20.7}}}, {"quantity": "the acceptor level, at which it turns negative, in eV above the valence-band top", "methods_and_checks": ["Each member is one guest atom in a supercell at one k-point, corrected for the cell's size, and usually by a larger cell in r²SCAN, which in narrow gaps has four. With VASP its structures were searched for in PBEsol and relaxed in r²SCAN, with rVV10 where that is named. The hybrids HSE06 and DD-RSH-CAM, in our DFT code, start mainly from those and from each other's, and r²SCAN's levels are set against HSE06's band edges, so the three aren't independent. Spin–orbit coupling is left out. Where an element has several sites, members may be on different ones. A value that isn't settled is left out, and the members' own records have further doubts. On 104 measured levels r²SCAN was 14% of the gap off on average, which passed our mark. It missed on 3d metals on a site and in Ge. On 105 measured levels HSE06 was 13% of the gap off on average, which passed our mark. It missed on 3d metals on a site, on interstitials and in Ge. On 98 measured levels DD-RSH-CAM was 16% of the gap off on average, which passed our mark. It missed on 3d metals on a site, on interstitials, in Ge, on single acceptors, on interstitial hydrogen and on 3d metals. The tests of the method as it's run here weren't blind: the calculation, and our rules for which values count, were refined after results on those cases had been seen, though nothing was fitted to them. In earlier blind tests against measurement, all three passed our mark on hydrogen and missed it on single donors, and r²SCAN passed it on 3d metals and missed it on single acceptors. A level in the gap is never negative, so the tally of signs says nothing here."], "members": [{"member": "Li", "note": "A hydrogen-like model gives it in each method.", "r²SCAN+rVV10": 0.04, "HSE06": 0.04, "DD-RSH-CAM": 0.04}, {"member": "Be", "note": "None was found in each method."}, {"member": "B", "note": "It is (+1/−1) in each method.", "r²SCAN+rVV10": 0.99, "HSE06": 1.07, "DD-RSH-CAM": 1.06}, {"member": "C", "note": "None was found in each method."}, {"member": "Na", "note": "A hydrogen-like model gives it in each method.", "r²SCAN+rVV10": 0.04, "HSE06": 0.04, "DD-RSH-CAM": 0.04}, {"member": "Mg", "note": "None was found in each method."}, {"member": "Al", "r²SCAN+rVV10": 0.79, "HSE06": 0.73, "DD-RSH-CAM": 0.72}, {"member": "Si", "note": "None was found in each method."}, {"member": "P", "note": "It is (+1/−1) in each method.", "r²SCAN+rVV10": 0.85, "HSE06": 0.9, "DD-RSH-CAM": 0.9}, {"member": "K", "note": "A hydrogen-like model gives it in each method.", "r²SCAN+rVV10": 0.04, "HSE06": 0.04, "DD-RSH-CAM": 0.04}, {"member": "Ca", "note": "None was found in each method."}, {"member": "Sc", "note": "None is counted, though there may be one, in each method."}, {"member": "Ti", "note": "It is (0/−2) in HSE06. None was found in DD-RSH-CAM.", "r²SCAN+rVV10": 1.2, "HSE06": 1.4}, {"member": "V", "note": "None was found in each method. It has no larger supercell."}, {"member": "Cr", "note": "None was found in DD-RSH-CAM.", "r²SCAN+rVV10": 1.14, "HSE06": 1.34}, {"member": "Mn", "note": "None is counted, though there may be one, in r²SCAN+rVV10. It isn't settled in HSE06 and DD-RSH-CAM."}, {"member": "Fe", "note": "It is (0/−2) in HSE06 and DD-RSH-CAM.", "r²SCAN+rVV10": 1.05, "HSE06": 1.38, "DD-RSH-CAM": 1.37}, {"member": "Co", "note": "It isn't settled in DD-RSH-CAM.", "r²SCAN+rVV10": 0.64, "HSE06": 0.97}, {"member": "Ni", "note": "It isn't settled in DD-RSH-CAM.", "r²SCAN+rVV10": 0.62, "HSE06": 0.63}, {"member": "Cu", "note": "A hydrogen-like model gives it in DD-RSH-CAM. It is probably shallower than is given in r²SCAN+rVV10. A spread carrier makes it less sure in HSE06.", "r²SCAN+rVV10": 0.06, "HSE06": 0.09, "DD-RSH-CAM": 0.04}, {"member": "Zn", "note": "It is (0/−2) in each method.", "r²SCAN+rVV10": 1.17, "HSE06": 1.29, "DD-RSH-CAM": 1.24}, {"member": "Ga", "r²SCAN+rVV10": 0.48, "HSE06": 0.5, "DD-RSH-CAM": 0.51}, {"member": "As", "note": "It is (+1/−1) in each method.", "r²SCAN+rVV10": 0.88, "HSE06": 0.93, "DD-RSH-CAM": 0.93}, {"member": "Sr", "note": "None was found in each method."}, {"member": "Y", "note": "None is counted, though there may be one, in each method."}, {"member": "Zr", "note": "None is counted, though there may be one, in each method."}, {"member": "Nb", "r²SCAN+rVV10": 1.12, "HSE06": 1.26, "DD-RSH-CAM": 1.24}, {"member": "Mo", "r²SCAN+rVV10": 0.92, "HSE06": 1.06, "DD-RSH-CAM": 1.1}, {"member": "Ru", "r²SCAN+rVV10": 0.96, "HSE06": 1.11, "DD-RSH-CAM": 1.11}, {"member": "Rh", "r²SCAN+rVV10": 0.74, "HSE06": 0.86, "DD-RSH-CAM": 0.78}, {"member": "Pd", "r²SCAN+rVV10": 0.55, "HSE06": 0.57, "DD-RSH-CAM": 0.47}, {"member": "Cd", "note": "It is (0/−2) in HSE06 and DD-RSH-CAM. None is counted, though there may be one, in r²SCAN+rVV10.", "HSE06": 1.24, "DD-RSH-CAM": 1.22}, {"member": "In", "r²SCAN+rVV10": 0.49, "HSE06": 0.51, "DD-RSH-CAM": 0.5}, {"member": "Sn", "note": "None was found in each method."}, {"member": "Sb", "note": "It is (+1/−1) in each method.", "r²SCAN+rVV10": 1.1, "HSE06": 1.15, "DD-RSH-CAM": 1.12}, {"member": "Ba", "note": "None was found in each method."}, {"member": "La", "note": "None is counted, though there may be one, in each method."}, {"member": "Ce", "note": "None is counted, though there may be one, in each method."}, {"member": "Gd", "note": "None is counted, though there may be one, in each method. Its 4f electrons are held in the core."}, {"member": "Er", "note": "None is counted, though there may be one, in each method. Its 4f electrons are held in the core."}, {"member": "Hf", "note": "None is counted, though there may be one, in each method."}, {"member": "Ta", "r²SCAN+rVV10": 0.99, "HSE06": 1.12, "DD-RSH-CAM": 1.11}, {"member": "W", "r²SCAN+rVV10": 0.84, "HSE06": 0.99, "DD-RSH-CAM": 0.99}, {"member": "Re", "r²SCAN+rVV10": 0.53, "HSE06": 0.65, "DD-RSH-CAM": 0.65}, {"member": "Ir", "r²SCAN+rVV10": 0.72, "HSE06": 0.79, "DD-RSH-CAM": 0.8}, {"member": "Pt", "note": "It is (0/−2) in r²SCAN+rVV10 and HSE06.", "r²SCAN+rVV10": 0.69, "HSE06": 0.8, "DD-RSH-CAM": 0.77}, {"member": "Au", "note": "A spread carrier makes it less sure in HSE06 and DD-RSH-CAM.", "r²SCAN+rVV10": 0.1, "HSE06": 0.17, "DD-RSH-CAM": 0.18}, {"member": "Pb", "note": "None was found in each method."}, {"member": "Bi", "note": "It is (+1/−1) in each method.", "r²SCAN+rVV10": 1.15, "HSE06": 1.19, "DD-RSH-CAM": 1.15}], "agreement": {"margin": 0.05, "all methods": {"on_each_member's_sign": {"agree": 26, "disagree": 0, "too_close_to_tell": 4}, "on_each_pair's_order": {"agree": 365, "disagree": 9, "too_close_to_tell": 57}}, "r²SCAN+rVV10 against HSE06": {"on_each_member's_sign": {"agree": 26, "disagree": 0, "too_close_to_tell": 3}, "on_each_pair's_order": {"agree": 350, "disagree": 9, "too_close_to_tell": 47}, "mean_difference": -0.0928, "mean_absolute_difference_as_percent_of_the_mean_size": 11.9, "mean_absolute_difference_in_changes_between_members_as_percent_of_their_mean_size": 20.6}, "DD-RSH-CAM against HSE06": {"on_each_member's_sign": {"agree": 22, "disagree": 0, "too_close_to_tell": 4}, "on_each_pair's_order": {"agree": 293, "disagree": 0, "too_close_to_tell": 32}, "mean_difference": -0.0154, "mean_absolute_difference_as_percent_of_the_mean_size": 2.6, "mean_absolute_difference_in_changes_between_members_as_percent_of_their_mean_size": 6.3}}}, {"quantity": "formation energy from the elements at 0 K, with the Fermi level in mid-gap, in eV", "methods_and_checks": ["The guest comes from its element at 0 K, and any atom that it replaces returns to its own, so no compound limits their chemical potentials. The Fermi level is in the middle of HSE06's gap, and each method has its own lowest charge there. The elements have r²SCAN's structures and magnetic orders in each method, but for weak moments and moves worth under 0.05 eV, and any change that r²SCAN found in a larger supercell is added in each. Unless it's noted otherwise, the r²SCAN and rev-vdW-DF2 values are VASP's, shifted by our DFT code's difference from it on single points in r²SCAN. The HSE06 value comes from the same code and supercells as its levels, with no dispersion forces. The rev-vdW-DF2 value comes from single points in VASP on r²SCAN's structures and spins, at each charge within 0.5 eV of the lowest in r²SCAN. HSE06's and rev-vdW-DF2's formation energies haven't been checked against measurements."], "members": [{"member": "Li", "r²SCAN+rVV10": -1.85, "HSE06": -1.81, "rev-vdW-DF2": -1.42}, {"member": "Be", "r²SCAN+rVV10": -0.67, "HSE06": -0.74, "rev-vdW-DF2": -0.37}, {"member": "B", "r²SCAN+rVV10": 1.44, "HSE06": 1.32, "rev-vdW-DF2": 1.56}, {"member": "C", "r²SCAN+rVV10": 4.08, "HSE06": 4.16, "rev-vdW-DF2": 4.12}, {"member": "Na", "r²SCAN+rVV10": -1.84, "HSE06": -1.67, "rev-vdW-DF2": -1.28}, {"member": "Mg", "r²SCAN+rVV10": -1.82, "HSE06": -1.77, "rev-vdW-DF2": -1.41}, {"member": "Al", "note": "The charge in mid-gap is 0 in r²SCAN+rVV10, 0 in HSE06, −1 in rev-vdW-DF2.", "r²SCAN+rVV10": -0.37, "HSE06": -0.36, "rev-vdW-DF2": -0.22}, {"member": "Si", "r²SCAN+rVV10": 0.43, "HSE06": 0.41, "rev-vdW-DF2": 0.46}, {"member": "P", "r²SCAN+rVV10": 1.16, "HSE06": 1.1, "rev-vdW-DF2": 1.16}, {"member": "K", "r²SCAN+rVV10": -2.02, "HSE06": -1.71, "rev-vdW-DF2": -1.5}, {"member": "Ca", "r²SCAN+rVV10": -3.64, "HSE06": -3.42, "rev-vdW-DF2": -3.09}, {"member": "Sc", "note": "HSE06's value rests on elemental Sc, and a hybrid is poorly suited to a metal with partly filled d bands.", "r²SCAN+rVV10": -2.92, "HSE06": -2.95, "rev-vdW-DF2": -2.39}, {"member": "Ti", "note": "The charge in mid-gap is 0 in r²SCAN+rVV10, 0 in HSE06, +1 in rev-vdW-DF2. HSE06's value rests on elemental Ti, and a hybrid is poorly suited to a metal with partly filled d bands.", "r²SCAN+rVV10": -1.25, "HSE06": -1.59, "rev-vdW-DF2": -0.57}, {"member": "V", "note": "HSE06's value rests on elemental V, and a hybrid is poorly suited to a metal with partly filled d bands. It has no larger supercell.", "r²SCAN+rVV10": -0.85, "HSE06": -1.66, "rev-vdW-DF2": 0.26}, {"member": "Cr", "note": "HSE06's value rests on elemental Cr, and a hybrid is poorly suited to a magnetic metal.", "r²SCAN+rVV10": -0.32, "HSE06": -0.8, "rev-vdW-DF2": 0.56}, {"member": "Mn", "r²SCAN+rVV10": -0.92, "rev-vdW-DF2": 0.22}, {"member": "Fe", "note": "HSE06's value rests on elemental Fe, and a hybrid is poorly suited to a magnetic metal.", "r²SCAN+rVV10": 0.47, "HSE06": -0.4, "rev-vdW-DF2": 1.16}, {"member": "Co", "note": "The charge in mid-gap is −1 in r²SCAN+rVV10, 0 in HSE06, −1 in rev-vdW-DF2. HSE06's value rests on elemental Co, and a hybrid is poorly suited to a magnetic metal.", "r²SCAN+rVV10": 0.54, "HSE06": -0.41, "rev-vdW-DF2": 1.26}, {"member": "Ni", "note": "HSE06's value rests on elemental Ni, and a hybrid is poorly suited to a magnetic metal.", "r²SCAN+rVV10": 0.51, "HSE06": -0.23, "rev-vdW-DF2": 0.94}, {"member": "Cu", "r²SCAN+rVV10": 0.14, "HSE06": -0.15, "rev-vdW-DF2": 0.45}, {"member": "Zn", "r²SCAN+rVV10": -0.43, "HSE06": -0.57, "rev-vdW-DF2": -0.08}, {"member": "Ga", "r²SCAN+rVV10": -0.22, "HSE06": -0.21, "rev-vdW-DF2": -0.09}, {"member": "As", "r²SCAN+rVV10": 0.91, "HSE06": 0.89, "rev-vdW-DF2": 0.91}, {"member": "Sr", "r²SCAN+rVV10": -3.88, "HSE06": -3.62, "rev-vdW-DF2": -3.26}, {"member": "Y", "note": "HSE06's value rests on elemental Y, and a hybrid is poorly suited to a metal with partly filled d bands.", "r²SCAN+rVV10": -3.85, "HSE06": -3.8, "rev-vdW-DF2": -3.21}, {"member": "Zr", "note": "HSE06's value rests on elemental Zr, and a hybrid is poorly suited to a metal with partly filled d bands.", "r²SCAN+rVV10": -1.78, "HSE06": -1.81, "rev-vdW-DF2": -1.27}, {"member": "Nb", "note": "The charge in mid-gap is 0 in r²SCAN+rVV10, 0 in HSE06, +1 in rev-vdW-DF2. HSE06's value rests on elemental Nb, and a hybrid is poorly suited to a metal with partly filled d bands.", "r²SCAN+rVV10": -0.11, "HSE06": -0.25, "rev-vdW-DF2": 0.72}, {"member": "Mo", "note": "The charge in mid-gap is 0 in r²SCAN+rVV10, +1 in HSE06, 0 in rev-vdW-DF2. HSE06's value rests on elemental Mo, and a hybrid is poorly suited to a metal with partly filled d bands.", "r²SCAN+rVV10": 0.99, "HSE06": 0.81, "rev-vdW-DF2": 1.62}, {"member": "Ru", "note": "HSE06's value rests on elemental Ru, and a hybrid is poorly suited to a metal with partly filled d bands.", "r²SCAN+rVV10": 0.61, "HSE06": 0.12, "rev-vdW-DF2": 1.09}, {"member": "Rh", "note": "The charge in mid-gap is 0 in r²SCAN+rVV10, 0 in HSE06, −1 in rev-vdW-DF2. HSE06's value rests on elemental Rh, and a hybrid is poorly suited to a metal with partly filled d bands.", "r²SCAN+rVV10": 0.44, "HSE06": -0.03, "rev-vdW-DF2": 0.83}, {"member": "Pd", "note": "The charge in mid-gap is −2 in r²SCAN+rVV10, −1 in HSE06, −2 in rev-vdW-DF2. HSE06's value rests on elemental Pd, and a hybrid is poorly suited to a metal with partly filled d bands.", "r²SCAN+rVV10": 0.48, "HSE06": 0.18, "rev-vdW-DF2": 0.76}, {"member": "Ag", "r²SCAN+rVV10": 0.27, "rev-vdW-DF2": 0.61}, {"member": "Cd", "r²SCAN+rVV10": -0.44, "HSE06": -0.38, "rev-vdW-DF2": 0.02}, {"member": "In", "r²SCAN+rVV10": -0.46, "HSE06": -0.29, "rev-vdW-DF2": -0.15}, {"member": "Sn", "r²SCAN+rVV10": -0.5, "HSE06": -0.4, "rev-vdW-DF2": -0.34}, {"member": "Sb", "r²SCAN+rVV10": 0.47, "HSE06": 0.48, "rev-vdW-DF2": 0.58}, {"member": "Ba", "r²SCAN+rVV10": -3.93, "HSE06": -3.67, "rev-vdW-DF2": -3.3}, {"member": "La", "note": "HSE06's value rests on elemental La, and a hybrid is poorly suited to a metal with partly filled d bands.", "r²SCAN+rVV10": -4.37, "HSE06": -4.27, "rev-vdW-DF2": -3.71}, {"member": "Ce", "r²SCAN+rVV10": -4.08, "rev-vdW-DF2": -3.11}, {"member": "Gd", "note": "The 4f electrons of Gd are held in the core, in the metal too, which may move all these values alike by some tenths of an eV. Its 4f electrons are held in the core.", "r²SCAN+rVV10": -3.89, "HSE06": -3.83, "rev-vdW-DF2": -3.22}, {"member": "Er", "note": "The 4f electrons of Er are held in the core, in the metal too, which may move all these values alike by some tenths of an eV. Its 4f electrons are held in the core.", "r²SCAN+rVV10": -3.65, "HSE06": -3.62, "rev-vdW-DF2": -3.02}, {"member": "Hf", "note": "The charge in mid-gap is +1 in r²SCAN+rVV10, +2 in HSE06, +2 in rev-vdW-DF2. HSE06's value rests on elemental Hf, and a hybrid is poorly suited to a metal with partly filled d bands.", "r²SCAN+rVV10": -1.0, "HSE06": -1.12, "rev-vdW-DF2": -0.84}, {"member": "Ta", "note": "The charge in mid-gap is 0 in r²SCAN+rVV10, 0 in HSE06, +1 in rev-vdW-DF2. HSE06's value rests on elemental Ta, and a hybrid is poorly suited to a metal with partly filled d bands.", "r²SCAN+rVV10": 0.74, "HSE06": 0.61, "rev-vdW-DF2": 1.28}, {"member": "W", "note": "The charge in mid-gap is 0 in r²SCAN+rVV10, +1 in HSE06, 0 in rev-vdW-DF2. HSE06's value rests on elemental W, and a hybrid is poorly suited to a metal with partly filled d bands.", "r²SCAN+rVV10": 1.99, "HSE06": 1.89, "rev-vdW-DF2": 2.45}, {"member": "Re", "note": "HSE06's value rests on elemental Re, and a hybrid is poorly suited to a metal with partly filled d bands.", "r²SCAN+rVV10": 1.77, "HSE06": 1.61, "rev-vdW-DF2": 2.19}, {"member": "Ir", "note": "The charge in mid-gap is −1 in r²SCAN+rVV10, 0 in HSE06, −1 in rev-vdW-DF2. HSE06's value rests on elemental Ir, and a hybrid is poorly suited to a metal with partly filled d bands.", "r²SCAN+rVV10": 1.02, "HSE06": 0.68, "rev-vdW-DF2": 1.43}, {"member": "Pt", "note": "The charge in mid-gap is −2 in r²SCAN+rVV10, 0 in HSE06, −2 in rev-vdW-DF2. HSE06's value rests on elemental Pt, and a hybrid is poorly suited to a metal with partly filled d bands.", "r²SCAN+rVV10": 0.76, "HSE06": 0.45, "rev-vdW-DF2": 1.02}, {"member": "Au", "r²SCAN+rVV10": 0.79, "HSE06": 0.64, "rev-vdW-DF2": 1.07}, {"member": "Pb", "r²SCAN+rVV10": -0.76, "HSE06": -0.6, "rev-vdW-DF2": -0.36}, {"member": "Bi", "r²SCAN+rVV10": 0.21, "HSE06": 0.3, "rev-vdW-DF2": 0.42}], "agreement": {"margin": 0.1, "all methods": {"on_each_member's_sign": {"agree": 38, "disagree": 8, "too_close_to_tell": 4}, "on_each_pair's_order": {"agree": 1046, "disagree": 87, "too_close_to_tell": 92}}, "rev-vdW-DF2 against r²SCAN+rVV10": {"on_each_member's_sign": {"agree": 43, "disagree": 4, "too_close_to_tell": 3}, "on_each_pair's_order": {"agree": 1099, "disagree": 40, "too_close_to_tell": 86}, "mean_difference": 0.451, "mean_absolute_difference_as_percent_of_the_mean_size": 31.3, "mean_absolute_difference_in_changes_between_members_as_percent_of_their_mean_size": 14.9}, "HSE06 against r²SCAN+rVV10": {"on_each_member's_sign": {"agree": 42, "disagree": 4, "too_close_to_tell": 1}, "on_each_pair's_order": {"agree": 970, "disagree": 24, "too_close_to_tell": 87}, "mean_difference": -0.12, "mean_absolute_difference_as_percent_of_the_mean_size": 15.1, "mean_absolute_difference_in_changes_between_members_as_percent_of_their_mean_size": 15.5}}}, {"quantity": "its charge with the Fermi level in mid-gap", "methods_and_checks": ["Each member is one guest atom in a supercell at one k-point, corrected for the cell's size, and usually by a larger cell in r²SCAN, which in narrow gaps has four. With VASP its structures were searched for in PBEsol and relaxed in r²SCAN, with rVV10 where that is named. The hybrids HSE06 and DD-RSH-CAM, in our DFT code, start mainly from those and from each other's, and r²SCAN's levels are set against HSE06's band edges, so the three aren't independent. Spin–orbit coupling is left out. Where an element has several sites, members may be on different ones. A value that isn't settled is left out, and the members' own records have further doubts. On 104 measured levels r²SCAN was 14% of the gap off on average, which passed our mark. It missed on 3d metals on a site and in Ge. On 105 measured levels HSE06 was 13% of the gap off on average, which passed our mark. It missed on 3d metals on a site, on interstitials and in Ge. On 98 measured levels DD-RSH-CAM was 16% of the gap off on average, which passed our mark. It missed on 3d metals on a site, on interstitials, in Ge, on single acceptors, on interstitial hydrogen and on 3d metals. The tests of the method as it's run here weren't blind: the calculation, and our rules for which values count, were refined after results on those cases had been seen, though nothing was fitted to them. In earlier blind tests against measurement, all three passed our mark on hydrogen and missed it on single donors, and r²SCAN passed it on 3d metals and missed it on single acceptors. In the tallies, a charge of 0 or two equal charges count as too close to tell."], "members": [{"member": "Li", "r²SCAN+rVV10": -1.0, "HSE06": -1.0, "DD-RSH-CAM": -1.0}, {"member": "Be", "r²SCAN+rVV10": 0.0, "HSE06": 0.0, "DD-RSH-CAM": 0.0}, {"member": "B", "r²SCAN+rVV10": 1.0, "HSE06": 1.0, "DD-RSH-CAM": 1.0}, {"member": "C", "r²SCAN+rVV10": 0.0, "HSE06": 0.0, "DD-RSH-CAM": 0.0}, {"member": "Na", "r²SCAN+rVV10": -1.0, "HSE06": -1.0, "DD-RSH-CAM": -1.0}, {"member": "Mg", "r²SCAN+rVV10": 0.0, "HSE06": 0.0, "DD-RSH-CAM": 0.0}, {"member": "Al", "r²SCAN+rVV10": 0.0, "HSE06": -1.0, "DD-RSH-CAM": 0.0}, {"member": "Si", "r²SCAN+rVV10": 0.0, "HSE06": 0.0, "DD-RSH-CAM": 0.0}, {"member": "P", "r²SCAN+rVV10": 1.0, "HSE06": 1.0, "DD-RSH-CAM": 1.0}, {"member": "K", "r²SCAN+rVV10": -1.0, "HSE06": -1.0, "DD-RSH-CAM": -1.0}, {"member": "Ca", "r²SCAN+rVV10": 0.0, "HSE06": 0.0, "DD-RSH-CAM": 0.0}, {"member": "Sc", "r²SCAN+rVV10": 1.0, "HSE06": 1.0, "DD-RSH-CAM": 1.0}, {"member": "Ti", "r²SCAN+rVV10": 0.0, "HSE06": 0.0, "DD-RSH-CAM": 0.0}, {"member": "V", "note": "It has no larger supercell.", "r²SCAN+rVV10": 0.0, "HSE06": 0.0, "DD-RSH-CAM": 0.0}, {"member": "Cr", "r²SCAN+rVV10": 0.0, "HSE06": 0.0, "DD-RSH-CAM": 0.0}, {"member": "Mn", "r²SCAN+rVV10": 0.0}, {"member": "Fe", "r²SCAN+rVV10": 0.0, "HSE06": 0.0, "DD-RSH-CAM": 0.0}, {"member": "Co", "r²SCAN+rVV10": -1.0, "HSE06": 0.0}, {"member": "Ni", "r²SCAN+rVV10": -1.0, "HSE06": -1.0}, {"member": "Cu", "r²SCAN+rVV10": -1.0, "HSE06": -1.0, "DD-RSH-CAM": -1.0}, {"member": "Zn", "r²SCAN+rVV10": 0.0, "HSE06": 0.0, "DD-RSH-CAM": 0.0}, {"member": "Ga", "r²SCAN+rVV10": -1.0, "HSE06": -1.0, "DD-RSH-CAM": -1.0}, {"member": "As", "r²SCAN+rVV10": 1.0, "HSE06": 1.0, "DD-RSH-CAM": 1.0}, {"member": "Sr", "r²SCAN+rVV10": 0.0, "HSE06": 0.0, "DD-RSH-CAM": 0.0}, {"member": "Y", "r²SCAN+rVV10": 1.0, "HSE06": 1.0, "DD-RSH-CAM": 1.0}, {"member": "Zr", "r²SCAN+rVV10": 1.0, "HSE06": 1.0, "DD-RSH-CAM": 1.0}, {"member": "Nb", "r²SCAN+rVV10": 0.0, "HSE06": 0.0, "DD-RSH-CAM": 0.0}, {"member": "Mo", "r²SCAN+rVV10": 0.0, "HSE06": 1.0, "DD-RSH-CAM": 1.0}, {"member": "Ru", "r²SCAN+rVV10": 0.0, "HSE06": 0.0, "DD-RSH-CAM": 0.0}, {"member": "Rh", "r²SCAN+rVV10": 0.0, "HSE06": 0.0, "DD-RSH-CAM": 0.0}, {"member": "Pd", "r²SCAN+rVV10": -2.0, "HSE06": -1.0}, {"member": "Ag", "r²SCAN+rVV10": -1.0}, {"member": "Cd", "r²SCAN+rVV10": 0.0, "HSE06": 0.0, "DD-RSH-CAM": 0.0}, {"member": "In", "r²SCAN+rVV10": -1.0, "HSE06": -1.0, "DD-RSH-CAM": -1.0}, {"member": "Sn", "r²SCAN+rVV10": 0.0, "HSE06": 0.0, "DD-RSH-CAM": 0.0}, {"member": "Sb", "r²SCAN+rVV10": 1.0, "HSE06": 1.0, "DD-RSH-CAM": 1.0}, {"member": "Ba", "r²SCAN+rVV10": 0.0, "HSE06": 0.0, "DD-RSH-CAM": 0.0}, {"member": "La", "r²SCAN+rVV10": 1.0, "HSE06": 1.0, "DD-RSH-CAM": 1.0}, {"member": "Ce", "r²SCAN+rVV10": 1.0}, {"member": "Gd", "note": "Its 4f electrons are held in the core.", "r²SCAN+rVV10": 1.0, "HSE06": 1.0, "DD-RSH-CAM": 1.0}, {"member": "Er", "note": "Its 4f electrons are held in the core.", "r²SCAN+rVV10": 1.0, "HSE06": 1.0, "DD-RSH-CAM": 1.0}, {"member": "Hf", "r²SCAN+rVV10": 1.0, "HSE06": 2.0, "DD-RSH-CAM": 2.0}, {"member": "Ta", "r²SCAN+rVV10": 0.0, "HSE06": 0.0, "DD-RSH-CAM": 1.0}, {"member": "W", "r²SCAN+rVV10": 0.0, "HSE06": 1.0, "DD-RSH-CAM": 1.0}, {"member": "Re", "r²SCAN+rVV10": -1.0, "HSE06": -1.0, "DD-RSH-CAM": -1.0}, {"member": "Ir", "r²SCAN+rVV10": -1.0, "HSE06": 0.0, "DD-RSH-CAM": 0.0}, {"member": "Pt", "r²SCAN+rVV10": -2.0, "HSE06": 0.0, "DD-RSH-CAM": 0.0}, {"member": "Au", "r²SCAN+rVV10": -1.0, "HSE06": -1.0, "DD-RSH-CAM": -1.0}, {"member": "Pb", "r²SCAN+rVV10": 0.0, "HSE06": 0.0, "DD-RSH-CAM": 0.0}, {"member": "Bi", "r²SCAN+rVV10": 1.0, "HSE06": 1.0, "DD-RSH-CAM": 1.0}], "agreement": {"all methods": {"on_each_member's_sign": {"agree": 22, "disagree": 0, "too_close_to_tell": 25}, "on_each_pair's_order": {"agree": 605, "disagree": 12, "too_close_to_tell": 464}}, "HSE06 against r²SCAN+rVV10": {"on_each_member's_sign": {"agree": 22, "disagree": 0, "too_close_to_tell": 25}, "on_each_pair's_order": {"agree": 616, "disagree": 12, "too_close_to_tell": 453}, "mean_difference": 0.149, "mean_absolute_difference_as_percent_of_the_mean_size": 33.3, "mean_absolute_difference_in_changes_between_members_as_percent_of_their_mean_size": 39.1}, "DD-RSH-CAM against r²SCAN+rVV10": {"on_each_member's_sign": {"agree": 20, "disagree": 0, "too_close_to_tell": 24}, "on_each_pair's_order": {"agree": 533, "disagree": 8, "too_close_to_tell": 405}, "mean_difference": 0.159, "mean_absolute_difference_as_percent_of_the_mean_size": 30.4, "mean_absolute_difference_in_changes_between_members_as_percent_of_their_mean_size": 35.3}}}, {"quantity": "the distance from the guest to its nearest atom at that charge, in Å", "methods_and_checks": ["It is VASP's, in the first supercell, after a search in PBEsol, and wasn't checked against measurement. Each functional relaxes from the last one's structure, and stops once it's predicted to gain under 8 meV more (16 in r²SCAN, after its first step), so distances may be a few hundredths of an Å off its own minimum, or still the last one's."], "members": [{"member": "Li", "r²SCAN+rVV10": 2.4}, {"member": "Be", "r²SCAN+rVV10": 2.02}, {"member": "B", "r²SCAN+rVV10": 1.95}, {"member": "C", "r²SCAN+rVV10": 2.01}, {"member": "Na", "r²SCAN+rVV10": 2.8}, {"member": "Mg", "r²SCAN+rVV10": 2.47}, {"member": "Al", "r²SCAN+rVV10": 2.34}, {"member": "Si", "r²SCAN+rVV10": 2.29}, {"member": "P", "r²SCAN+rVV10": 2.15}, {"member": "K", "r²SCAN+rVV10": 3.08}, {"member": "Ca", "r²SCAN+rVV10": 2.84}, {"member": "Sc", "r²SCAN+rVV10": 2.53}, {"member": "Ti", "r²SCAN+rVV10": 2.47}, {"member": "V", "note": "It has no larger supercell.", "r²SCAN+rVV10": 2.46}, {"member": "Cr", "r²SCAN+rVV10": 2.41}, {"member": "Mn", "r²SCAN+rVV10": 2.43}, {"member": "Fe", "r²SCAN+rVV10": 2.31}, {"member": "Co", "r²SCAN+rVV10": 2.44}, {"member": "Ni", "r²SCAN+rVV10": 2.18}, {"member": "Cu", "r²SCAN+rVV10": 2.21}, {"member": "Zn", "r²SCAN+rVV10": 2.26}, {"member": "Ga", "r²SCAN+rVV10": 2.58}, {"member": "As", "r²SCAN+rVV10": 2.3}, {"member": "Sr", "r²SCAN+rVV10": 2.98}, {"member": "Y", "r²SCAN+rVV10": 2.77}, {"member": "Zr", "r²SCAN+rVV10": 2.6}, {"member": "Nb", "r²SCAN+rVV10": 2.54}, {"member": "Mo", "r²SCAN+rVV10": 2.46}, {"member": "Ru", "r²SCAN+rVV10": 2.45}, {"member": "Rh", "r²SCAN+rVV10": 2.47}, {"member": "Pd", "r²SCAN+rVV10": 2.5}, {"member": "Ag", "r²SCAN+rVV10": 2.48}, {"member": "Cd", "r²SCAN+rVV10": 2.56}, {"member": "In", "r²SCAN+rVV10": 2.77}, {"member": "Sn", "r²SCAN+rVV10": 2.63}, {"member": "Sb", "r²SCAN+rVV10": 2.51}, {"member": "Ba", "r²SCAN+rVV10": 3.11}, {"member": "La", "r²SCAN+rVV10": 2.94}, {"member": "Ce", "r²SCAN+rVV10": 2.93}, {"member": "Gd", "note": "Its 4f electrons are held in the core.", "r²SCAN+rVV10": 2.8}, {"member": "Er", "note": "Its 4f electrons are held in the core.", "r²SCAN+rVV10": 2.72}, {"member": "Hf", "r²SCAN+rVV10": 2.49}, {"member": "Ta", "r²SCAN+rVV10": 2.49}, {"member": "W", "r²SCAN+rVV10": 2.45}, {"member": "Re", "r²SCAN+rVV10": 2.47}, {"member": "Ir", "r²SCAN+rVV10": 2.44}, {"member": "Pt", "r²SCAN+rVV10": 2.47}, {"member": "Au", "r²SCAN+rVV10": 2.43}, {"member": "Pb", "r²SCAN+rVV10": 2.76}, {"member": "Bi", "r²SCAN+rVV10": 2.64}]}]}